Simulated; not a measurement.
{"subject": "Diffusion of N along the coincidence interface of Ru(0001) with N-terminated TiN(111)", "series": ["Solutes and the host's own atoms diffusing along the coincidence interface of Ru(0001) with N-terminated TiN(111), in which the moving element changes", "Diffusion of N along interfaces of Ru (hcp), in which the liner or cap changes"], "method": "Plane-wave PAW r²SCAN, at a cutoff of 510 eV, with no spin–orbit coupling, zero-point energy, tunnelling or entropy. The periodic cell has 187 sites and one defect, 10.8 Å from its images. Its size is fixed, as are the atoms at its second interface, 12.3 Å away through the Ru and 8.9 Å on the other side. The perfect crystal's cell has 96 sites, and meshes that are about as dense. A learned potential proposed the defect's forms and the hops between them, some of several atoms at once, from 4.5 Å into the Ru, where heights are negative, to 1.0 Å beyond the interface. The guest wasn't tried on the sites of the TiN or inside that, where it may lie lower. An optimiser of ours then relaxed on r²SCAN's forces the forms that might be lowest, and the forms and saddles of the lowest routes, aiming at 0.03 eV/Å, on 4 k-points and with a Gaussian smearing of 0.25 eV. Those runs had no spin. Hops in which atoms pass from site to site in a ring round the cell were left out. Each relaxed hop was traced from end to end, in steps that move no atom by more than about 1 Å, so a short one may have no points but its ends and its top. No frequencies were calculated. Each energy is a single point on 27 k-points, with a search for lower electronic states, extrapolated from a smearing of 0.15 eV. There the program solves a few k-points and interpolates to the rest, and the search's trials take a coarser mesh. The other methods are such single points on r²SCAN's deciding structures, on 27 k-points, scaled to their own volume of Ru: PBEsol (480 eV, lengths × 0.9954) and RPBE (480 eV, lengths × 1.0116). Lengths, charges and moments are r²SCAN's. A route is a chain of hops that carries N on without end, at least partly along the named direction, and its migration barrier is its highest point over that defect's lowest form. Each activation energy counts from the lowest state in its own cell, so where the interface binds the mover it can have a higher one than the crystal and still carry more. An activation energy adds the cost of forming that defect from the lowest state of N in the same cell, with the host's atoms taken from or given to the perfect crystal. N was made to travel only as an interstitial.", "known_errors": "In random cases without a gap, a second search, twice as hard and on another potential, changed the easiest direction's value by 0.03 eV on average (2% of the mean value), and by over 0.1 eV in 4 of 32, and the other direction's by 0.02 eV on average (1% of the mean value), and by over 0.1 eV in 3 of 32. In tests, mostly of metals' grain boundaries, a new search in a cell of about twice the area changed the easiest direction's value by 0.15 eV on average (8% of the mean value), and by over 0.1 eV in 7 of 12, and the other direction's by 0.13 eV on average (6% of the mean value), and by over 0.1 eV in 3 of 11. One ordered boundary or interface at 0 K isn't a real one, which is more disordered and has many routes.", "lab_check": "This sort missed its lab check, of activation energies along wires' interfaces. Differences between liners or caps were off by 0.39 eV, or 128% of their measured size. Real liners and caps are often amorphous, and ours are crystals.", "clean_interface": {"method": "r²SCAN", "surface_cells_of_wire_and_partner": [16, 13], "angle_between_their_shortest_lattice_vectors_deg": 13.9, "wire_strain_percent": 0, "partner_principal_strains_percent": [0.3, 0.3], "wire_thickness_A": 12.3, "partner_thickness_A": 8.9, "wire_atoms_in_a_full_layer": 16, "wire_atoms_added_at_the_interface": 0, "wires_outer_layers": [{"atoms": 16, "spacing_from_the_partners_first_layer_A": 1.81}], "pairs_across_the_interface": {"Ru-N": {"shortest_A": 2.0, "within_2.6_A": {"pairs_per_nm2": 23.7, "mean_A": 2.21}}, "Ru-Ti": {"shortest_A": 2.84, "within_3.67_A": {"pairs_per_nm2": 36.5, "mean_A": 3.27}}}, "work_of_separation_J_m2": 2.63, "work_of_parting_one_layer_within_the_wire_J_m2": 5.77, "found_by": "learned potentials' searches over translations and the number of the wire's atoms, with the lowest forms relaxed in r²SCAN. The orientation and termination were chosen, and the interface was kept sharp."}, "in_the_perfect_crystal": [{"defect": "N on a site", "searched": {"PET-MAD": {"starts": 7, "forms": 3}, "r²SCAN": {"forms": 1}}, "forms": [{"form": "A", "N": {"neighbours_A": {"Ru": [1.98, 1.98, 1.98, 1.98, 2.05]}, "next_atom_beyond_those_A": 3.24, "Voronoi_volume_A3": 11.2, "from_the_nearest_Ru_site_A": 1.76, "Bader_charge_e": -1.04}, "over_the_lowest_form_eV": {"r²SCAN": 0.0}}], "lowest_form_over_the_lowest_state_of_N_here_eV": {"r²SCAN": 1.59, "PBEsol": 1.79, "RPBE": 1.47}}, {"defect": "N as an interstitial", "searched": {"PET-MAD": {"starts": 23, "forms": 2, "paths": 15}, "r²SCAN": {"forms": 2, "paths": 2, "further_tops_looked_at": 1}}, "forms": [{"form": "A", "N": {"neighbours_A": {"Ru": [2.01, 2.01, 2.01, 2.01, 2.01, 2.01]}, "next_atom_beyond_those_A": 3.35, "Voronoi_volume_A3": 8.1, "Bader_charge_e": -1.13}, "over_the_lowest_form_eV": {"r²SCAN": 0.0}}], "lowest_form_over_the_lowest_state_of_N_here_eV": {"r²SCAN": 0.0, "PBEsol": 0.0, "RPBE": 0.0}, "main_hops": [{"hop": 1, "between_forms": ["A", "A"], "atoms_that_move_A": [["N", 2.13]], "N_at_the_top": {"neighbours_A": {"Ru": [1.81, 1.82, 1.82]}, "next_atom_beyond_those_A": 2.66, "Voronoi_volume_A3": 9.3, "Bader_charge_e": -0.94}, "top_over_its_two_ends_eV": {"r²SCAN": [1.01, 1.01]}, "top_over_the_lowest_form_eV": {"r²SCAN": 1.01}}], "lowest_route_in_any_direction": {"hops_in_a_repeat": 2, "repeat_A": 4.26, "highest_hop": 1, "migration_barrier_eV": {"r²SCAN": 1.01, "PBEsol": 1.06, "RPBE": 0.88}}}], "at_the_interface": [{"defect": "N on a site", "searched": {"PET-MAD": {"starts": 28, "forms": 15}, "r²SCAN": {"forms": 1}}, "forms": [{"form": "A", "N": {"height_A": -1.83, "neighbours_A": {"Ru": [1.93, 1.94, 1.95]}, "next_atom_beyond_those_A": 2.85, "Voronoi_volume_A3": 12.5, "from_the_nearest_Ru_site_A": 1.03, "Bader_charge_e": -0.88}, "over_the_lowest_form_eV": {"r²SCAN": 0.0}}], "lowest_form_over_the_lowest_state_of_N_here_eV": {"r²SCAN": 0.14, "PBEsol": 0.54, "RPBE": 0.11}}, {"defect": "N as an interstitial", "searched": {"PET-MAD": {"starts": 168, "forms": 62, "paths": 733}, "r²SCAN": {"forms": 12, "paths": 18, "further_tops_looked_at": 16}}, "forms": [{"form": "A", "N": {"height_A": -2.03, "neighbours_A": {"Ru": [1.9, 1.92, 1.92, 1.92]}, "next_atom_beyond_those_A": 2.93, "Voronoi_volume_A3": 10.0, "Bader_charge_e": -0.97}, "atoms_between_sites": ["N", "Ru"], "host_atoms_well_off_their_sites": 1, "over_the_lowest_form_eV": {"r²SCAN": 0.0}}, {"form": "B", "N": {"height_A": -1.49, "neighbours_A": {"Ru": [1.92, 2.0, 2.01, 2.05, 2.05]}, "next_atom_beyond_those_A": 2.53, "Voronoi_volume_A3": 9.0, "Bader_charge_e": -1.06}, "over_the_lowest_form_eV": {"r²SCAN": 0.47}}, {"form": "C", "N": {"height_A": -1.67, "neighbours_A": {"Ru": [1.95, 1.95, 1.97, 2.03, 2.11, 2.15]}, "next_atom_beyond_those_A": 2.68, "Voronoi_volume_A3": 8.2, "Bader_charge_e": -1.11}, "over_the_lowest_form_eV": {"r²SCAN": 0.65}}, {"form": "D", "N": {"height_A": -1.38, "neighbours_A": {"Ru": [1.88, 1.89, 1.89, 1.91]}, "next_atom_beyond_those_A": 2.68, "Voronoi_volume_A3": 9.8, "Bader_charge_e": -0.96}, "over_the_lowest_form_eV": {"r²SCAN": 0.71}}, {"form": "E", "N": {"height_A": -1.22, "neighbours_A": {"Ru": [1.84, 1.89, 1.9, 1.92]}, "next_atom_beyond_those_A": 2.6, "Voronoi_volume_A3": 9.4, "Bader_charge_e": -0.96}, "over_the_lowest_form_eV": {"r²SCAN": 0.73}}, {"form": "F", "N": {"height_A": -1.97, "neighbours_A": {"Ru": [1.92, 1.93, 1.94, 1.94]}, "next_atom_beyond_those_A": 2.93, "Voronoi_volume_A3": 10.2, "Bader_charge_e": -0.98}, "atoms_between_sites": ["N", "Ru"], "host_atoms_well_off_their_sites": 1, "over_the_lowest_form_eV": {"r²SCAN": 0.75}}, {"form": "G", "N": {"height_A": -1.71, "neighbours_A": {"Ru": [1.91, 1.94, 1.94, 2.04, 2.09, 2.15]}, "next_atom_beyond_those_A": 2.9, "Voronoi_volume_A3": 8.1, "Bader_charge_e": -1.1}, "over_the_lowest_form_eV": {"r²SCAN": 0.84}}], "lowest_form_over_the_lowest_state_of_N_here_eV": {"r²SCAN": 0.0, "PBEsol": 0.0, "RPBE": 0.0}, "main_hops": [{"hop": 1, "between_forms": ["F", "G"], "atoms_that_move_A": [["N", 1.57]], "N_at_the_top": {"height_A": -1.72, "neighbours_A": {"Ru": [1.91, 1.93, 1.95]}, "next_atom_beyond_those_A": 2.35, "Voronoi_volume_A3": 9.8, "Bader_charge_e": -1.02}, "top_over_its_two_ends_eV": {"r²SCAN": [0.72, 0.63]}, "top_over_the_lowest_form_eV": {"r²SCAN": 1.47}}, {"hop": 2, "between_forms": ["C", "D"], "atoms_that_move_A": [["N", 1.59]], "N_at_the_top": {"height_A": -1.55, "neighbours_A": {"Ru": [1.83, 1.87, 1.87]}, "next_atom_beyond_those_A": 2.36, "Voronoi_volume_A3": 9.0, "Bader_charge_e": -0.99}, "top_over_its_two_ends_eV": {"r²SCAN": [0.83, 0.77]}, "top_over_the_lowest_form_eV": {"r²SCAN": 1.48}}, {"hop": 3, "between_forms": ["B", "F"], "atoms_that_move_A": [["N", 1.93], ["Ru", 1.04]], "N_at_the_top": {"height_A": -1.65, "neighbours_A": {"Ru": [1.92, 1.95, 1.96]}, "next_atom_beyond_those_A": 2.36, "Voronoi_volume_A3": 10.1, "Bader_charge_e": -1.01}, "top_over_its_two_ends_eV": {"r²SCAN": [1.02, 0.73]}, "top_over_the_lowest_form_eV": {"r²SCAN": 1.48}}, {"hop": 4, "between_forms": ["C", "E"], "atoms_that_move_A": [["N", 1.58]], "N_at_the_top": {"height_A": -1.49, "neighbours_A": {"Ru": [1.82, 1.88, 1.88]}, "next_atom_beyond_those_A": 2.37, "Voronoi_volume_A3": 9.1, "Bader_charge_e": -0.99}, "top_over_its_two_ends_eV": {"r²SCAN": [0.98, 0.9]}, "top_over_the_lowest_form_eV": {"r²SCAN": 1.63}}], "lowest_route_along_[2-1-10]": {"hops_in_a_repeat": 12, "repeat_A": {"[2-1-10]": 5.41, "[01-10]": 9.37}, "highest_hop": 4, "migration_barrier_eV": {"r²SCAN": 1.63, "PBEsol": 1.8, "RPBE": 1.58}}, "lowest_route_along_[01-10]": {"hops_in_a_repeat": 12, "repeat_A": {"[2-1-10]": 5.41, "[01-10]": 9.37}, "highest_hop": 4, "migration_barrier_eV": {"r²SCAN": 1.63, "PBEsol": 1.8, "RPBE": 1.58}}}], "result": {"in the perfect crystal": {"carried_in_r²SCAN_by": "N as an interstitial", "activation_energy_eV": {"r²SCAN": 1.01, "PBEsol": 1.06, "RPBE": 0.88}}, "along [2-1-10]": {"carried_in_r²SCAN_by": "N as an interstitial", "activation_energy_eV": {"r²SCAN": 1.63, "PBEsol": 1.8, "RPBE": 1.58}}, "along [01-10]": {"carried_in_r²SCAN_by": "N as an interstitial", "activation_energy_eV": {"r²SCAN": 1.63, "PBEsol": 1.8, "RPBE": 1.58}}, "segregation_energy_eV_negative_if_bound": {"r²SCAN": -0.8, "PBEsol": -0.95, "RPBE": -0.82}, "easiest_top_over_the_lowest_state_in_the_perfect_crystal_eV": {"r²SCAN": 0.83, "PBEsol": 0.85, "RPBE": 0.76}, "easiest_direction_less_the_perfect_crystal_eV": {"r²SCAN": 0.62, "PBEsol": 0.74, "RPBE": 0.71}, "agreement": "The methods agree on the sign. In r²SCAN, PBEsol and RPBE the activation energy is higher along the interface. They span 0.12 eV, or 16% of the largest.", "with_the_segregation_energy_counted": {"about": "That difference plus the segregation energy is the change in the activation energy of the flux of N, while it's dilute and in equilibrium with the perfect crystal. A strongly bound one soon fills its sites, and then gains less.", "easiest_direction_less_the_perfect_crystal_eV": {"r²SCAN": -0.18, "PBEsol": -0.21, "RPBE": -0.12}, "agreement": "The methods agree on the sign. In r²SCAN, PBEsol and RPBE that flux has a lower activation energy along the interface. They span 0.09 eV, or 43% of the largest."}, "log10_rates": {"about": "The common logarithm of (kT/h) exp(−E/kT), per second, with that activation energy as E. The prefactor is assumed, and entropies and correlation are left out, so it may be off by a few powers of ten.", "at_100_C": {"easiest direction": {"r²SCAN": -9.1, "PBEsol": -11.4, "RPBE": -8.4, "spread": 3.0}, "perfect crystal": {"r²SCAN": -0.8, "PBEsol": -1.4, "RPBE": 1.0, "spread": 2.4}}, "at_400_C": {"easiest direction": {"r²SCAN": 0.9, "PBEsol": -0.3, "RPBE": 1.3, "spread": 1.6}, "perfect crystal": {"r²SCAN": 5.6, "PBEsol": 5.2, "RPBE": 6.6, "spread": 1.4}}}}, "structures": {"of": "N as an interstitial, at the interface, relaxed in r²SCAN", "cell_A": [[10.8172, 0.0, 0.0], [-5.4086, 9.368, 0.0], [0.0, 0.0, 21.232]], "interface_at_z_A": 10.62, "symbols": "Ru Ru Ru Ru Ru Ru Ru Ru Ru Ru Ru Ru Ru Ru Ru Ru Ti Ti Ti Ti Ti Ti Ti Ti Ti Ti Ti Ti Ti N N N N N N N N N N N N N Ru Ru Ru Ru Ru Ru Ru Ru Ru Ru Ru Ru Ru Ru Ru Ru Ru Ru Ru Ru Ru Ru Ru Ru Ru Ru Ru Ru Ru Ru Ru Ru Ru Ru Ru Ru Ru Ru Ru Ru Ru Ru Ru Ru Ru Ru Ru Ru Ru Ru Ru Ru Ru Ru Ru Ru Ru Ru Ru Ru Ru Ru Ru Ru Ru Ru Ru Ru Ru Ru Ru Ru Ru Ru Ru Ru Ru Ru Ru Ru N N N N N N N N N N N N N Ti Ti Ti Ti Ti Ti Ti Ti Ti Ti Ti Ti Ti N N N N N N N N N N N N N Ti Ti Ti Ti Ti Ti Ti Ti Ti Ti Ti Ti Ti N N N N N N N N N N N N N N", "lowest_form_A": [[-4.25, 8.99, 20.37], [-0.08, 2.08, 20.37], [-1.44, 4.42, 20.41], [-2.9, 6.71, 20.42], [-1.46, 8.97, 20.31], [2.67, 1.92, 20.37], [1.29, 4.35, 20.31], [-0.12, 6.71, 20.39], [1.29, 9.0, 20.39], [5.38, 1.93, 20.41], [3.97, 4.24, 20.42], [2.57, 6.64, 20.39], [3.92, 9.04, 20.31], [8.09, 2.05, 20.42], [6.66, 4.33, 20.43], [5.22, 6.63, 20.41], [7.05, 2.64, 17.57], [9.14, 0.45, 17.53], [-0.86, 3.33, 17.61], [5.87, 7.68, 17.61], [1.25, 1.21, 17.66], [2.05, 4.12, 17.53], [-2.89, 5.52, 17.57], [-2.04, 8.42, 17.53], [4.15, 1.97, 17.61], [5.0, 4.84, 17.57], [-0.01, 6.27, 17.53], [0.85, 9.13, 17.53], [2.9, 6.96, 17.53], [8.69, 2.13, 18.5], [5.36, 9.35, 18.65], [0.83, 2.95, 18.65], [-3.27, 7.19, 18.5], [2.96, 0.7, 18.65], [3.74, 3.67, 18.5], [-1.24, 5.04, 18.5], [-0.4, 7.94, 18.65], [5.81, 1.44, 18.5], [6.66, 4.33, 18.43], [1.65, 5.78, 18.65], [2.5, 8.64, 18.65], [4.58, 6.51, 18.5], [-0.09, 0.44, 1.2], [-1.42, 2.77, 1.24], [-2.8, 5.11, 1.25], [-4.16, 7.46, 1.24], [2.61, 0.42, 1.2], [1.27, 2.76, 1.21], [-0.07, 5.11, 1.22], [-1.44, 7.45, 1.21], [5.31, 0.41, 1.22], [3.97, 2.75, 1.24], [2.62, 5.11, 1.21], [1.26, 7.45, 1.2], [8.03, 0.43, 1.21], [6.68, 2.77, 1.24], [5.32, 5.1, 1.25], [3.96, 7.47, 1.22], [3.99, 9.01, 3.33], [8.05, 1.99, 3.34], [6.69, 4.33, 3.36], [5.33, 6.66, 3.35], [-4.13, 9.01, 3.35], [-0.06, 1.99, 3.35], [-1.42, 4.34, 3.34], [-2.78, 6.67, 3.35], [-1.42, 9.0, 3.34], [2.64, 1.98, 3.35], [1.29, 4.33, 3.34], [-0.07, 6.67, 3.34], [1.28, 9.01, 3.32], [5.34, 1.98, 3.34], [3.99, 4.32, 3.34], [2.64, 6.66, 3.34], [8.06, 0.4, 5.48], [6.71, 2.77, 5.45], [5.36, 5.11, 5.5], [4.01, 7.44, 5.51], [-0.04, 0.41, 5.47], [-1.38, 2.77, 5.48], [-2.74, 5.11, 5.5], [-4.1, 7.45, 5.48], [2.66, 0.42, 5.48], [1.3, 2.76, 5.5], [-0.04, 5.1, 5.52], [-1.39, 7.45, 5.51], [5.36, 0.4, 5.49], [4.0, 2.77, 5.49], [2.66, 5.11, 5.51], [1.3, 7.44, 5.5], [4.03, 9.01, 7.59], [8.14, 1.95, 7.56], [6.73, 4.4, 7.61], [5.39, 6.66, 7.64], [-4.08, 9.01, 7.6], [-0.03, 1.97, 7.6], [-1.37, 4.33, 7.66], [-2.72, 6.64, 7.63], [-1.38, 9.01, 7.61], [2.68, 1.99, 7.61], [1.33, 4.32, 7.63], [-0.02, 6.66, 7.65], [1.32, 8.99, 7.65], [5.32, 1.95, 7.58], [4.04, 4.34, 7.65], [2.67, 6.67, 7.65], [8.1, 0.3, 9.69], [6.84, 2.59, 10.5], [5.39, 5.22, 9.81], [4.08, 7.42, 9.68], [-0.02, 0.36, 9.65], [-1.36, 2.66, 9.69], [-2.63, 5.13, 9.82], [-3.97, 7.46, 9.67], [2.7, 0.48, 9.66], [1.27, 2.75, 9.66], [-0.02, 5.09, 9.75], [-1.31, 7.49, 9.68], [5.35, 0.44, 9.7], [3.98, 2.84, 9.73], [2.66, 5.12, 9.7], [1.34, 7.44, 9.72], [-3.42, 7.26, 11.61], [-1.27, 5.07, 11.48], [-0.45, 7.91, 11.53], [0.81, 2.91, 11.62], [1.58, 5.78, 11.43], [2.43, 8.63, 11.49], [2.88, 0.7, 11.64], [3.67, 3.61, 11.58], [4.49, 6.48, 11.5], [10.74, 0.05, 11.63], [5.73, 1.36, 11.57], [6.65, 4.49, 11.32], [8.68, 2.2, 11.52], [6.14, 6.02, 12.53], [8.28, 3.91, 12.54], [-1.74, 6.76, 12.52], [-0.47, 1.74, 12.52], [0.37, 4.6, 12.58], [1.2, 7.44, 12.59], [-3.83, 8.91, 12.51], [2.45, 2.38, 12.52], [3.24, 5.28, 12.56], [4.1, 8.17, 12.54], [4.55, 0.2, 12.58], [5.31, 3.12, 12.57], [7.47, 0.91, 12.55], [-2.95, 5.54, 13.84], [-0.88, 3.38, 13.84], [-0.04, 6.25, 13.84], [1.2, 1.22, 13.89], [2.03, 4.09, 13.86], [2.88, 6.97, 13.83], [-2.11, 8.42, 13.88], [4.12, 1.94, 13.87], [4.95, 4.82, 13.83], [5.79, 7.7, 13.86], [0.8, 9.13, 13.85], [7.03, 2.66, 13.83], [9.11, 0.48, 13.86], [6.63, 4.34, 15.03], [8.7, 2.17, 15.04], [-1.25, 5.06, 15.05], [5.38, 9.38, 15.08], [0.8, 2.9, 15.08], [1.64, 5.79, 15.06], [-3.35, 7.21, 15.05], [2.89, 0.74, 15.08], [3.71, 3.63, 15.05], [4.53, 6.51, 15.04], [-0.42, 7.91, 15.06], [5.8, 1.44, 15.05], [2.45, 8.64, 15.05], [8.3, 3.85, 16.22], [-0.42, 1.69, 16.29], [0.4, 4.57, 16.26], [-3.77, 8.91, 16.29], [2.47, 2.4, 16.29], [3.3, 5.29, 16.25], [-1.68, 6.74, 16.25], [4.56, 0.25, 16.26], [5.39, 3.13, 16.22], [6.22, 6.02, 16.22], [1.23, 7.45, 16.27], [7.48, 0.97, 16.24], [4.14, 8.18, 16.26], [6.74, 2.77, 8.59]], "top_of_the_easiest_route_A": [[-4.25, 8.99, 20.37], [-0.08, 2.08, 20.37], [-1.44, 4.42, 20.41], [-2.9, 6.71, 20.42], [-1.46, 8.97, 20.31], [2.67, 1.92, 20.37], [1.29, 4.35, 20.31], [-0.12, 6.71, 20.39], [1.29, 9.0, 20.39], [5.38, 1.93, 20.41], [3.97, 4.24, 20.42], [2.57, 6.64, 20.39], [3.92, 9.04, 20.31], [8.09, 2.05, 20.42], [6.66, 4.33, 20.43], [5.22, 6.63, 20.41], [7.05, 2.64, 17.57], [9.14, 0.45, 17.53], [-0.86, 3.33, 17.61], [5.87, 7.68, 17.61], [1.25, 1.21, 17.66], [2.05, 4.12, 17.53], [-2.89, 5.52, 17.57], [-2.04, 8.42, 17.53], [4.15, 1.97, 17.61], [5.0, 4.84, 17.57], [-0.01, 6.27, 17.53], [0.85, 9.13, 17.53], [2.9, 6.96, 17.53], [8.69, 2.13, 18.5], [5.36, 9.35, 18.65], [0.83, 2.95, 18.65], [-3.27, 7.19, 18.5], [2.96, 0.7, 18.65], [3.74, 3.67, 18.5], [-1.24, 5.04, 18.5], [-0.4, 7.94, 18.65], [5.81, 1.44, 18.5], [6.66, 4.33, 18.43], [1.65, 5.78, 18.65], [2.5, 8.64, 18.65], [4.58, 6.51, 18.5], [-0.12, 0.44, 1.2], [-1.45, 2.78, 1.24], [-2.82, 5.12, 1.24], [-4.18, 7.47, 1.23], [2.58, 0.42, 1.2], [1.25, 2.78, 1.2], [-0.1, 5.11, 1.22], [-1.47, 7.46, 1.21], [5.29, 0.42, 1.22], [3.94, 2.76, 1.23], [2.59, 5.11, 1.21], [1.24, 7.46, 1.2], [8.0, 0.44, 1.21], [6.66, 2.78, 1.24], [5.3, 5.11, 1.24], [3.94, 7.47, 1.22], [3.93, 9.03, 3.34], [8.0, 2.0, 3.35], [6.64, 4.34, 3.36], [5.28, 6.68, 3.35], [-4.2, 9.02, 3.34], [-0.12, 2.0, 3.35], [-1.47, 4.35, 3.36], [-2.84, 6.68, 3.34], [-1.48, 9.02, 3.33], [2.58, 2.0, 3.34], [1.24, 4.34, 3.34], [-0.13, 6.68, 3.34], [1.24, 9.02, 3.34], [5.3, 2.0, 3.34], [3.94, 4.34, 3.34], [2.58, 6.68, 3.34], [7.98, 0.44, 5.5], [6.62, 2.79, 5.49], [5.27, 5.14, 5.48], [3.92, 7.47, 5.51], [-0.13, 0.43, 5.49], [-1.48, 2.77, 5.49], [-2.84, 5.12, 5.49], [-4.19, 7.47, 5.49], [2.53, 0.47, 5.43], [1.21, 2.79, 5.48], [-0.13, 5.14, 5.52], [-1.49, 7.46, 5.49], [5.3, 0.47, 5.47], [3.91, 2.8, 5.48], [2.57, 5.14, 5.5], [1.22, 7.47, 5.5], [3.92, 9.04, 7.62], [7.95, 2.01, 7.61], [6.61, 4.35, 7.64], [5.26, 6.68, 7.64], [-4.19, 9.02, 7.59], [-0.13, 1.98, 7.6], [-1.49, 4.33, 7.62], [-2.84, 6.66, 7.64], [-1.5, 9.08, 7.47], [2.56, 2.01, 7.59], [1.22, 4.34, 7.61], [-0.16, 6.69, 7.68], [1.23, 9.03, 7.63], [5.28, 2.05, 7.61], [3.93, 4.36, 7.62], [2.55, 6.7, 7.65], [7.99, 0.4, 9.69], [6.55, 2.83, 9.73], [5.24, 5.2, 9.78], [3.91, 7.48, 9.72], [-0.08, 0.38, 9.65], [-1.54, 2.66, 9.67], [-2.84, 4.95, 9.7], [-4.16, 7.47, 9.67], [2.59, 0.49, 9.65], [1.18, 2.76, 9.65], [-0.18, 5.01, 9.7], [-1.64, 7.08, 10.17], [5.32, 0.59, 9.76], [3.86, 2.88, 9.68], [2.5, 5.16, 9.68], [1.23, 7.46, 9.78], [-3.25, 7.22, 11.54], [-1.21, 5.13, 11.53], [-0.36, 7.9, 11.63], [0.89, 2.9, 11.64], [1.68, 5.78, 11.5], [2.5, 8.6, 11.46], [2.96, 0.66, 11.63], [3.76, 3.55, 11.59], [4.57, 6.47, 11.47], [10.81, 0.01, 11.62], [5.89, 1.4, 11.5], [6.67, 4.31, 11.35], [8.78, 2.15, 11.58], [6.24, 6.01, 12.49], [8.37, 3.87, 12.46], [-1.62, 6.74, 12.74], [-0.37, 1.7, 12.5], [0.45, 4.59, 12.55], [1.28, 7.44, 12.6], [-3.75, 8.88, 12.52], [2.54, 2.35, 12.52], [3.34, 5.24, 12.52], [4.16, 8.15, 12.55], [4.62, 0.22, 12.59], [5.46, 3.09, 12.48], [7.56, 0.94, 12.56], [-2.9, 5.5, 13.84], [-0.82, 3.36, 13.85], [0.03, 6.23, 13.88], [1.27, 1.2, 13.89], [2.1, 4.08, 13.86], [2.94, 6.95, 13.84], [-2.06, 8.42, 13.9], [4.19, 1.92, 13.86], [5.02, 4.8, 13.81], [5.86, 7.67, 13.83], [0.86, 9.13, 13.86], [7.09, 2.64, 13.82], [9.18, 0.46, 13.85], [6.68, 4.32, 15.0], [8.75, 2.15, 15.04], [-1.22, 5.03, 15.07], [5.42, 9.36, 15.06], [0.85, 2.88, 15.07], [1.69, 5.78, 15.05], [-3.32, 7.2, 15.07], [2.93, 0.71, 15.08], [3.77, 3.61, 15.04], [4.59, 6.49, 15.03], [-0.37, 7.92, 15.09], [5.84, 1.42, 15.05], [2.5, 8.64, 15.06], [8.34, 3.84, 16.22], [-0.39, 1.68, 16.29], [0.43, 4.56, 16.26], [-3.74, 8.9, 16.29], [2.5, 2.4, 16.28], [3.34, 5.28, 16.24], [-1.65, 6.73, 16.25], [4.59, 0.25, 16.27], [5.42, 3.12, 16.21], [6.25, 6.0, 16.22], [1.27, 7.45, 16.28], [7.51, 0.96, 16.24], [4.17, 8.16, 16.26], [-0.94, 8.4, 9.12]]}, "notes_on_the_results": {"doubts": ["For N as an interstitial, at the interface: its lowest form also has Ru of the clean cell over 0.7 Å from any site, as when the guest pushes an atom aside or takes its place, or the other material flexes."]}, "run_times": ["search for forms and paths on the learned potential PET-MAD, 27 runs (96 to 188 atoms): 2 to 4,332 s each on 8 vCPUs (AMD EPYC, Intel Xeon).", "search for forms and paths on the learned potential PET-MAD (188 atoms): 4,029 s on 16 vCPUs (Intel Xeon).", "r²SCAN relaxations of forms, paths and saddles in the DFT code, 45 runs (187 to 188 atoms): 38 to 4,577 s each on 16 vCPUs (AMD EPYC, AMD EPYC 9755, Intel Xeon, Intel Xeon 6975P-C, Intel Xeon Platinum 8488C).", "r²SCAN single point, with a search for lower electronic states, in the DFT code, 12 runs (187 to 188 atoms): 47 to 60 s each on one H100.", "PBEsol stresses of the perfect crystal, for its lattice, in the DFT code (2 atoms): 13 s on 16 vCPUs (AMD EPYC).", "PBEsol single point, with a search for lower electronic states, in the DFT code, 3 runs (187 to 188 atoms): 30 to 32 s each on one H100.", "RPBE stresses of the perfect crystal, for its lattice, in the DFT code (2 atoms): 13 s on 16 vCPUs (AMD EPYC).", "RPBE single point, with a search for lower electronic states, in the DFT code, 3 runs (187 to 188 atoms): 30 to 35 s each on one H100.", "r²SCAN single point, with a search for lower electronic states, in the DFT code (187 atoms): 47 s on one H200.", "PBEsol single point, with a search for lower electronic states, in the DFT code (187 atoms): 29 s on one H200.", "RPBE single point, with a search for lower electronic states, in the DFT code (187 atoms): 29 s on one H200.", "r²SCAN relaxations of forms, paths and saddles in the DFT code, 5 runs (96 to 97 atoms): 153 to 1,008 s each on 8 vCPUs (AMD EPYC).", "r²SCAN single point, with a search for lower electronic states, in the DFT code, 4 runs (96 to 97 atoms): 584 to 807 s each on 8 vCPUs (AMD EPYC).", "PBEsol single point, with a search for lower electronic states, in the DFT code, 4 runs (96 to 97 atoms): 351 to 420 s each on 8 vCPUs (AMD EPYC).", "RPBE single point, with a search for lower electronic states, in the DFT code, 4 runs (96 to 97 atoms): 338 to 365 s each on 8 vCPUs (AMD EPYC)."]}